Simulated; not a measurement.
{"formula": "Zr5ZnSb9", "space_group": "P4/n", "property": "plasma frequency and Fermi velocity", "method": {"name": "r²SCAN", "program": "The DFT code and BoltzTraP2 26.3.1", "known_error": "In our tests on 28 metals, its plasma frequencies missed the measured ones by 13% in the median and were mostly too high, most of all in the magnets Fe and FeSn, at 1.7 and 2.6 times the measured."}, "notes": ["The sums over the Fermi surface are at 300 K, without spin–orbit coupling. The plasma frequency is Drude's, unscreened. All electrons are taken to have one mean free path λ, which isn't calculated. Correlations that make electrons heavier are left out."], "caution": "Some of these results are doubtful; see the notes after them.", "values": {"plasma_frequency_eV": 2.21, "rms_fermi_velocity_1e5_m_per_s": 3.77, "resistivity_times_mean_free_path_1e-16_ohm_m2": 43.2, "lowest_plasma_frequency_eV": 1.23, "highest_plasma_frequency_eV": 2.56, "resistivity_times_mean_free_path_along_best_axis_1e-16_ohm_m2": 33.0, "resistivity_times_mean_free_path_along_worst_axis_1e-16_ohm_m2": 113}, "structure": {"origin_choice": 2, "cell": {"a": 8.973, "c": 8.755}, "sites": [["Zr", "2c", 0.25, 0.25, 0.258], ["Zr", "8g", 0.0492, 0.6477, 0.2648], ["Zn", "2a", 0.25, 0.75, 0], ["Sb", "2c", 0.25, 0.25, 0.6076], ["Sb", "8g", 0.0342, 0.1593, -0.0004], ["Sb", "8g", 0.051, 0.6504, 0.617]], "relaxed_in": "r²SCAN", "starting_structure": "a guess, made by putting other elements into another crystal's structure, and relaxing or resizing it with learned potentials"}, "ground_state": {"method": "r²SCAN", "program": "dft", "energy_above_hull_meV_per_atom": 7, "magnetic_order": "none"}, "notes_on_the_results": {"notes": ["The plasma frequency is 2.56 eV in the ab plane and 1.23 along c, with a root mean square of 2.21. On their own k-mesh, these sums have 0.31 states per eV and atom at the Fermi level.", "The resistivity times λ is 33.0 × 10⁻¹⁶ Ω m² in the ab plane and 113 along c, with a harmonic mean of 43.2.", "A check of the slopes at some points suggests that the interpolation makes the plasma frequency about 5% too low."]}, "run_times": {"this_property": ["r²SCAN single point with band energies, 22 runs (30 atoms, 72 k-points): from 32 s (bands at 51 k-points) to 7.7 min (bands at 818 k-points) on 16 vCPUs, summing to 92 min.", "BoltzTraP2, band interpolation and Boltzmann transport, 6 runs (30 atoms, 8 bands): from 2 s (22 irreducible k-points) to 27 s (2,331 irreducible k-points) on 4 vCPUs (AMD EPYC), summing to 41 s.", "BoltzTraP2, band interpolation and Boltzmann transport (30 atoms, 8 bands, 6,541 irreducible k-points): 2.2 min on 32 vCPUs (Intel Xeon).", "Together these used 26 vCPU-hours."]}}